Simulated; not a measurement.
{"material": "Pm-3m ScAl₃(110) on F-43m SiGe(110)", "family": "metals on semiconductors and insulators", "design": {"substrate": "SiGe", "film": "ScAl3", "fit": 1}, "method": "One abrupt interface between two stoichiometric slabs in vacuum, at 0 K, with the film strained to the substrate. Indices are on the axes of each space group's standard setting. Each crystal was relaxed beforehand in r²SCAN+rVV10 in VASP. The learned potential PET-MAD ranked its faces and endings, and with D3 chose the arrangement, and but for magnetic metals and some other magnets set the film's thinning and inner displacements and each slab's far face, which DFT holds as they are. r²SCAN+rVV10 in our DFT code (PAW, 480 eV, dipole correction) relaxed up to 6 Å on each side of the interface, and the same atoms of each slab alone, for up to three pairs of endings. The values are those of the pair with the highest work of separation less the cost of its two cuts, which is the potential's less what the bare slabs gain in DFT. Band edges are those of the unstrained bulk crystals in HSE06, plus any spin–orbit shift from r²SCAN in VASP, lined up by the atoms' potentials in each slab's middle, and followed to the interface along any field there.", "check_against_measurements": {"summary": "The barriers were compared with published measurements on 249 pairs, whatever face was measured and with a pair's two barriers related by its measured gap, and were 0.45 eV off for electrons and 0.53 for holes (root mean square), with the largest misses on wide gaps. Their differences between two substrates under one metal beat predicting none, though for electrons only narrowly without the gaps of over 5 eV, but those between two metals on one substrate didn't: they were 0.44 eV off against 0.38, though 70% of those measured at 0.2 eV or more had the right sign. The works were compared with those of 62 pairs, mostly from liquid drops on ceramics or glass and then raised by 28% (the median by which the solid metals' calculated surface energies exceed their liquids' measured surface tensions), and were 0.76 J/m² too high on average, most of all on nitrides, SiC and diamond, and their differences were worse than predicting none (1.04 against 0.54 J/m²). The dipole is unchecked. Where two metals' barriers were calculated to differ by 0.65 eV or more, the measured difference was typically a third of that, so a ranking of metals is the calculation's, and may not hold in real contacts. The 25 electron barriers that were calculated at 0.6 eV or less, with 1.5 eV or more for holes, were 0.5 eV too low on average. About a fifth of the library was added after this comparison: most of its magnets, ordered alloys and semimetals, every crystal of over 24 atoms, and those with Pr, Nd or a noble gas. Eleven electron barriers with those metals, seven of them Cr's, were then 0.77 eV off, or 0.43 without Cr on BN, which was 2.2 eV too low. Three more were stopped unfinished.", "properties": {"electron barrier": {"bar": "missed, with an error in a change of substrate of 0.63 eV, against a bar of 0.40 and 1.31 for predicting no change", "least_change_taken_as_resolved": "0.65 eV"}, "hole barrier": {"bar": "missed, with an error in a change of substrate of 0.80 eV, against a bar of 0.40 and 1.71 for predicting no change", "least_change_taken_as_resolved": "0.8 eV"}}, "failed": {"a barrier's change between two metals on one substrate": "an error of 0.44 eV, against a bar of 0.40 and 0.38 for predicting no change", "work of separation": "an error in a change of 1.04 J/m², against a bar of 0.45 and 0.54 for predicting no change"}}, "known_limit": "Against measurements of liquid metals on crystals with a gap, this method's works of separation did worse than predicting no change. They are those of ideal, clean faces, and can be many times the measured ones, above all on diamond, SiC and nitrides. Our DFT code often warns that a k-mesh, which is shifted off Γ, lacks the crystal's symmetry. For 107 bulk crystals with that warning, the HSE06 gaps were within 0.1 eV of VASP's. Its effect on the slabs is untested.", "warnings": ["Nothing tests how far the two crystals would react in time, or whether this interface could be grown. Other faces, endings or oxygen contents can give very different values."], "caution": "Some of these results are doubtful; see the notes after them.", "substrate": {"formula": "SiGe", "space_group": "F-43m", "lattice_lengths_A": [5.53, 5.53, 5.53], "face": "(110)", "cells_in_the_ending": 1, "outer_planes_before_relaxing": "SiGe, SiGe at 2.0 Å", "on_the_relaxed_bare_face": "each element's outermost atom lies at a depth of 0.0 Å for Ge and 0.8 Å for Si", "hse06_gap_eV": 1.01, "r2scan_rvv10_gap_without_spin_orbit_coupling_eV": 0.72, "spin_orbit_coupling_included": true, "bare_ionisation_energy_eV": 5.18, "bare_electron_affinity_eV": 4.17}, "film": {"formula": "ScAl3", "space_group": "Pm-3m", "lattice_lengths_A": [4.079, 4.079, 4.079], "face": "(110)", "cells_in_the_ending": 1, "outer_planes_before_relaxing": "ScAl, Al₂ at 1.4 Å, ScAl at 2.9 Å", "on_the_relaxed_bare_face": "each element's outermost atom lies at a depth of 0.0 Å for Sc and 0.0 Å for Al", "note": "The lattice lengths are the unstrained crystal's, and the bare levels the strained film's.", "bare_work_function_eV": 3.42}, "fit": "1 cell of ScAl₃(110) on 1 of SiGe(110), with [001] along [1-10], in 21.6 Å² and 42 atoms; the film is strained by −4.1% and −4.1% in the plane and +2.5% along its normal", "values": {"electron_barrier_eV": 0.85, "hole_barrier_eV": 0.16, "work_of_separation_J_per_m2": 2.49, "shortest_distance_across_A": 2.49, "interface_dipole_eV": -1.6}, "standard_errors": {"electron_barrier_eV": 0.2, "hole_barrier_eV": 0.2, "interface_dipole_eV": 0.2}, "definitions": {"electron_barrier_eV": "The substrate's conduction edge less the Fermi level.", "hole_barrier_eV": "The Fermi level less the substrate's valence edge.", "work_of_separation_J_per_m2": "The energy to part the interface into two relaxed slabs, with the film still strained.", "shortest_distance_across_A": "The shortest distance between an atom of the substrate and one of the film.", "interface_dipole_eV": "How far joining raises the film's levels against the substrate's, from where a common vacuum level puts them.", "standard_errors": "Rough allowances for tied endings, a field in a slab, charge in r²SCAN's bands or a semimetal's gap on the k-mesh. They aren't statistical, and leave out the method's own error."}, "search": ["the learned potential PET-MAD, with D3's dispersion, relaxed 32 placings of 2 pairs of endings, and has a work of separation of 2.65 J/m² for this one", "SiGe ends, before relaxing and in one cell of its face, in SiGe, SiGe at 2.0 Å", "ScAl₃ ends, before relaxing and in one cell of its face, in ScAl, Al₂ at 1.4 Å, ScAl at 2.9 Å", "the far face of SiGe, away from the interface, is capped with hydrogen, which the count of atoms includes"], "other_endings": ["in the same DFT with ScAl₃ ending in Al₂, ScAl at 1.4 Å, Al₂ at 2.9 Å, which ranks 0.55 J/m² behind: electron barrier 0.44 eV, hole barrier 0.57 eV, dipole −0.48 eV and work of separation 1.94 J/m², with a bare work function of 4.13 eV for ScAl₃ and Al–Si nearest across (its joined cell's furthest atom, of Ge, moved 0.15 Å; less sure, for states deep in a bare slab's gap)"], "bonding": "shortest distance across 2.49 Å (Al–Si, the film's atom first); contacts within 1.17 times their covalent radii and 0.7 Å of both atoms' shortest: Al–Si 4.6 per nm² at 2.49 Å, Sc–Ge 9.2 per nm² at 2.86 Å, Sc–Si 4.6 per nm² at 2.86 Å", "structure": {"cell_A": [[3.911, 0.0, 0.0], [0.0, 5.53, 0.0], [0.0, 0.0, 50.4]], "symbols": "Ge Si Ge Si Ge Si Ge Si Ge Si Ge Si Ge Si Ge Si Ge Si Ge Si Ge Si Ge Si H H Al Al Sc Al Al Al Sc Al Al Al Sc Al Al Al Sc Al", "substrate_atoms": 26, "positions_from_the_learned_potential_A": [[1.96, 2.75, 8.82], [0.01, 1.4, 8.8], [0.01, 0.0, 10.74], [1.96, 4.15, 10.74], [1.96, 2.77, 12.69], [0.0, 1.38, 12.69], [0.0, 0.0, 14.65], [1.96, 4.15, 14.65], [1.96, 2.77, 16.6], [0.0, 1.38, 16.6], [0.0, 5.53, 18.56], [1.96, 4.15, 18.56], [1.96, 2.77, 20.51], [0.0, 1.38, 20.51], [0.0, 0.0, 22.47], [1.96, 4.15, 22.47], [1.96, 2.77, 24.42], [0.0, 1.38, 24.42], [3.91, 5.53, 26.37], [1.95, 4.15, 26.39], [1.95, 2.73, 28.33], [3.9, 1.35, 28.35], [3.9, 0.05, 30.35], [1.95, 4.11, 30.29], [1.96, 3.64, 7.57], [0.01, 0.52, 7.6], [3.9, 4.78, 42.83], [3.9, 1.92, 42.83], [1.95, 3.36, 41.29], [1.95, 0.59, 41.51], [3.9, 1.95, 39.9], [3.9, 4.75, 39.9], [1.95, 0.59, 38.4], [1.95, 3.35, 38.4], [3.9, 4.75, 36.91], [3.9, 1.96, 36.92], [1.95, 3.36, 35.49], [1.95, 0.59, 35.44], [3.9, 1.94, 33.95], [3.9, 4.74, 33.99], [1.95, 0.54, 32.37], [1.95, 3.31, 32.62]], "relaxed_positions_A": [[1.96, 2.75, 8.82], [0.01, 1.4, 8.8], [0.01, 0.0, 10.74], [1.96, 4.15, 10.74], [1.96, 2.77, 12.69], [0.0, 1.38, 12.69], [0.0, 0.0, 14.65], [1.96, 4.15, 14.65], [1.96, 2.77, 16.6], [0.0, 1.38, 16.6], [0.0, 5.53, 18.56], [1.96, 4.15, 18.56], [1.96, 2.77, 20.51], [0.0, 1.38, 20.51], [0.0, 0.0, 22.47], [1.96, 4.15, 22.47], [1.96, 2.77, 24.42], [0.0, 1.38, 24.42], [3.91, 5.53, 26.37], [1.95, 4.15, 26.38], [1.95, 2.73, 28.32], [3.91, 1.35, 28.34], [3.91, 0.06, 30.33], [1.95, 4.12, 30.28], [1.96, 3.64, 7.57], [0.01, 0.52, 7.6], [3.9, 4.78, 42.89], [3.9, 1.92, 42.89], [1.95, 3.35, 41.35], [1.95, 0.59, 41.57], [3.9, 1.95, 39.95], [3.9, 4.75, 39.95], [1.95, 0.59, 38.46], [1.95, 3.35, 38.45], [3.9, 4.74, 36.96], [3.9, 1.96, 36.96], [1.95, 3.34, 35.52], [1.95, 0.58, 35.48], [3.9, 1.94, 33.97], [3.9, 4.74, 34.0], [1.95, 0.55, 32.36], [1.95, 3.31, 32.63]], "largest_force_eV_per_A": 0.023}, "notes_on_the_results": {"warnings": ["Alone, the slab of SiGe has states deep in its gap, as a face that isn't fully reconstructed does. Its bare levels, the dipole and the work may therefore be far from a real surface's, and so may the line-up where the crystals hardly bond.", "The Fermi level has reached r²SCAN's own valence band, whose carriers hold it back, so the barriers are less sure. The edges are read just behind the relaxed atoms."]}, "run_times": ["structure search with the learned potential PET-MAD and D3 (42 atoms): 156 s on 16 vCPUs (Intel Xeon).", "r²SCAN+rVV10 potentials and edges of a bulk crystal in our DFT code (2 atoms): 3 s on 16 vCPUs (AMD EPYC).", "HSE06 band edges of a bulk crystal in our DFT code (2 atoms): 4 s on 16 vCPUs (AMD EPYC).", "r²SCAN+rVV10 relaxation of a slab in our DFT code, 5 runs (16 to 42 atoms): 14 to 64 s each on 16 vCPUs (AMD EPYC, Intel Xeon).", "r²SCAN+rVV10 single point of a slab in our DFT code, 5 runs (16 to 42 atoms): 12 to 47 s each on 16 vCPUs (AMD EPYC, Intel Xeon)."]}